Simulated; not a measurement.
{"title": "Diffusion of Fe through Ti₂AlC, as an interstitial", "series": ["Fe in conducting carbides, between the sites", "Guests in Ti₂AlC, between the sites"], "method": "Plane-wave PAW DFT in our DFT code, in a neutral periodic cell of the ideal crystal, of fixed size, at 0 K, with no zero-point energy or spin–orbit coupling. The learned potential PET-OMat-S 1.0 proposed starting structures, and gives none of the values. r²SCAN relaxed them with quicker settings: a 2×2×2 k-mesh, a smearing of 0.2 eV, coarser grids, larger cores for a host's late metals, and plane waves that fade out around 390 eV. r²SCAN's energies are single points at those structures, on a 6×6×5 mesh (interpolated from a coarser one) with that cutoff at 510 eV and a search for lower electronic and magnetic states, and are extrapolated from a smearing of 0.1 eV to none. PBEsol, RPBE and optB86b-vdW gave single points on the coarse mesh, with spin only where r²SCAN has moments and with those structures stretched to each one's own lattice, and take r²SCAN's correction for the mesh.", "search": "The potential found 16 forms and tried 59 paths between them. r²SCAN then made 9 relaxations, screened the saddles that could matter by single points, and made 3 climbing-image elastic bands, from bent starts. No saddle's vibrations were calculated. The search lets the guest push out a host atom that stays near, but adds no other defect to the ideal crystal. This is diffusion through the perfect lattice, while in a real film grain boundaries are often much faster.", "definitions": "The migration barrier is the highest saddle of the lowest path found on which the guest can travel without end, over the defect's lowest form. The highest saddle over the guest's own element is the solution energy plus the barrier. The guest comes from body-centred cubic Fe, whose atoms' moments, in μB, are 2.6 in r²SCAN, 2.1 in PBEsol, 2.2 in RPBE and 2.1 in optB86b-vdW. The host's formation energy takes its carbon from diamond. A relaxation volume is by how much the defect would swell the crystal at a fixed shape (which the bulk modulus also assumes), and directions are on the conventional cell's three axes.", "known_errors": "Interstitials' barriers in compounds haven't been checked against measurements. In tests, a final mesh 1.6 times as dense moved 9 barriers by 0.01 eV on average (0.4% of their size, and 0.03 eV at most), and 21 vacancies' formation energies by 0.03 eV on average (1.4% of their size, and 0.13 eV at most). Cells of twice the size moved 14 barriers by 0.09 eV on average (3.0% of their size, and 0.39 eV at most), and 12 vacancies' formation energies by 0.07 eV on average (2.3% of their size, and 0.29 eV at most). VASP in our DFT code's place moved 7 barriers by 0.01 eV on average (0.3% of their size, and 0.02 eV at most), and 4 vacancies' formation energies by 0.01 eV on average (0.3% of their size, and 0.02 eV at most). The search can miss a lower path or form. Of 53 routes that a test searched again, twice as hard and with other potentials, 4 ended with a saddle or a resting form over 0.1 eV lower, and 2 with one that much higher, by up to 23% of the barrier. ", "host": {"name": "Ti₂AlC", "structure": "layered MAX phase", "space_group": "P6_3/mmc (194)", "r²SCAN lattice constants, Å": [3.055, 3.055, 13.717], "r²SCAN bulk modulus, GPa": 147, "supercell": "128 sites, at least 12.22 Å from their images", "formation energy, eV per atom": {"r²SCAN": -0.83, "PBEsol": -0.77, "RPBE": -0.74, "optB86b-vdW": -0.77}, "r²SCAN mean Bader charges, e": {"Ti": 1.45, "Al": -0.82, "C": -2.07}}, "values": {"migration barrier, eV": {"r²SCAN": 0.32, "PBEsol": 0.39, "RPBE": 0.32, "optB86b-vdW": 0.37}, "solution energy, eV": {"r²SCAN": 1.4, "PBEsol": 1.28, "RPBE": 1.26, "optB86b-vdW": 1.22}, "highest saddle over the guest's own element, eV": {"r²SCAN": 1.72, "PBEsol": 1.67, "RPBE": 1.58, "optB86b-vdW": 1.59}, "directions": "That barrier is for travel within the (0 0 1) plane or any equivalent.", "migration barrier in all three dimensions (an upper bound), eV": {"r²SCAN": 5.16, "PBEsol": 4.58, "RPBE": 4.59, "optB86b-vdW": 4.57}, "agreement": "r²SCAN, PBEsol, RPBE and optB86b-vdW put the migration barrier from 0.32 to 0.39 eV, a spread of 22% of r²SCAN's value."}, "rates": {"about": "Each is log₁₀ of a rate in s⁻¹, as ν exp(−E/kT) with that functional's energy. ν is 3.2 THz, the frequency in a sine-shaped well of the limiting hop's r²SCAN height, length and mass. That leaves out the entropy and the number of equivalent hops, which can add two or more decades, and an error of 0.1 eV is 0.75 decades at 400 °C.", "one interstitial's passages over the highest saddle": {"100 °C": {"r²SCAN": 8.2, "PBEsol": 7.2, "RPBE": 8.2, "optB86b-vdW": 7.5}, "400 °C": {"r²SCAN": 10.1, "PBEsol": 9.6, "RPBE": 10.1, "optB86b-vdW": 9.7}, "800 °C": {"r²SCAN": 11.0, "PBEsol": 10.7, "RPBE": 11.0, "optB86b-vdW": 10.8}}}, "the lowest form, in r²SCAN": {"form": "The guest lies off the sites, 1.14 Å from the nearest. Empty or shared site: Al (1.1 Å from the guest). An atom of Al lies off the sites, 2.26 Å from the guest.", "guest's nearest atoms' distances, Å": {"Al": [2.26, 2.33, 2.53, 2.9], "Ti": [2.62, 2.62, 2.88, 2.88]}, "guest's moment, μB": 2.27, "relaxation volume, Å³": 8.5, "guest's moment in the other methods, μB": {"PBEsol": 1.1, "RPBE": 1.72, "optB86b-vdW": 1.26}, "atoms around the guest (x y z from it, Å)": "Al 1.33 -1.83 0.00; Al -1.50 1.77 0.00; Al 1.91 1.66 0.00; Ti -1.28 -0.22 -2.28; Ti -1.28 -0.22 2.28; Ti 1.79 -0.22 -2.24; Ti 1.79 -0.22 2.24; Al -2.69 -1.07 0.00; Ti 0.25 2.39 -2.25; Ti 0.25 2.39 2.25; C 0.26 0.64 -3.43; C 0.26 0.64 3.43"}, "the highest saddle, in r²SCAN": {"on a hop in which": "the guest moves 1.68 Å", "guest's nearest atoms' distances, Å": {"Al": [2.27, 2.48, 2.48], "Ti": [2.51, 2.52]}, "guest's moment, μB": 2.51, "relaxation volume, Å³": 9.0, "atoms around the guest (x y z from it, Å)": "Al 1.96 1.14 0.01; Al -2.46 0.37 0.00; Al -0.90 -2.31 0.00; Ti -0.85 -0.49 -2.31; Ti -0.85 -0.49 2.32; Al -0.84 3.00 0.00; Al 2.18 -2.24 0.00; Ti 0.70 2.16 -2.26; Ti 2.23 -0.48 -2.26; Ti 0.70 2.17 2.27; Ti 2.23 -0.48 2.27"}, "path": {"about": "Energies here are r²SCAN's with the quicker settings, over form A, which is the lowest with the final ones. These hops can be repeated without end, and each round advances the guest by 3.05 Å along [1 1 0] on average.", "forms": {"A": {"energy, eV": 0.0, "form": "The guest lies off the sites, 1.14 Å from the nearest. Empty or shared site: Al (1.1 Å from the guest). An atom of Al lies off the sites, 2.26 Å from the guest."}, "B": {"energy, eV": 0.03, "form": "The guest lies off the sites, 1.8 Å from the nearest."}}, "hops": [{"from": "A", "to": "B", "in which": "an atom of Al moves 1.12 Å", "top, eV": 0.14}, {"from": "B", "to": "A", "in which": "an atom of Al moves 1.12 Å", "top, eV": 0.14}, {"from": "A", "to": "A", "in which": "the guest moves 1.68 Å", "top, eV": 0.33}]}, "run_times": ["r²SCAN relaxation of the perfect supercell, in our DFT code (128 atoms): 74 s on 16 vCPUs (AMD EPYC).", "r²SCAN single points at the full cutoff, on the fine mesh with a search for lower electronic states, and on the coarse mesh, in our DFT code (128 atoms): 568 s on 32 vCPUs (Intel Xeon).", "single points in PBEsol, RPBE, optB86b-vdW, in our DFT code (128 atoms): 221 s on 8 vCPUs (AMD EPYC).", "relaxations of a reference crystal or molecule in each functional, in our DFT code, 10 runs (1 to 8 atoms): 5 to 60 s each on 8 vCPUs (AMD EPYC, Intel Xeon).", "a search for forms and paths with the learned potential PET-OMat-S 1.0, which only proposes structures (129 atoms): 1,000 s on 8 vCPUs (AMD EPYC).", "a stretch of the search for the lowest path, which is many r²SCAN relaxations and elastic bands, in our DFT code (129 atoms): 341 s on one H100.", "r²SCAN single points at the full cutoff, on the fine mesh with a search for lower electronic states, and on the coarse mesh, in our DFT code, 5 runs (129 atoms): 34 to 51 s each on one H100.", "single points in PBEsol, RPBE, optB86b-vdW, in our DFT code (129 atoms): 227 s on one H100."]}